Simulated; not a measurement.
{"material": "P4/nmm TaMoN(001) on I-42d CuInTe₂(001)", "family": "metals on semiconductors and insulators", "design": {"substrate": "CuInTe2", "film": "TaMoN", "fit": 1}, "method": "One abrupt interface between two stoichiometric slabs in vacuum, at 0 K, with the film strained to the substrate. Indices are on the axes of each space group's standard setting. Each crystal was relaxed beforehand in r²SCAN+rVV10 in VASP. The learned potential PET-MAD ranked its faces and endings, and with D3 chose the arrangement, and but for magnetic metals and some other magnets set the film's thinning and inner displacements and each slab's far face, which DFT holds as they are. r²SCAN+rVV10 in our DFT code (PAW, 480 eV, dipole correction) relaxed up to 6 Å on each side of the interface, and the same atoms of each slab alone, for up to three pairs of endings. The values are those of the pair with the highest work of separation less the cost of its two cuts, which is the potential's less what the bare slabs gain in DFT. Band edges are those of the unstrained bulk crystals in HSE06, plus any spin–orbit shift from r²SCAN in VASP, lined up by the atoms' potentials in each slab's middle, and followed to the interface along any field there.", "check_against_measurements": {"summary": "The barriers were compared with published measurements on 249 pairs, whatever face was measured and with a pair's two barriers related by its measured gap, and were 0.45 eV off for electrons and 0.53 for holes (root mean square), with the largest misses on wide gaps. Their differences between two substrates under one metal beat predicting none, though for electrons only narrowly without the gaps of over 5 eV, but those between two metals on one substrate didn't: they were 0.44 eV off against 0.38, though 70% of those measured at 0.2 eV or more had the right sign. The works were compared with those of 62 pairs, mostly from liquid drops on ceramics or glass and then raised by 28% (the median by which the solid metals' calculated surface energies exceed their liquids' measured surface tensions), and were 0.76 J/m² too high on average, most of all on nitrides, SiC and diamond, and their differences were worse than predicting none (1.04 against 0.54 J/m²). The dipole is unchecked. Where two metals' barriers were calculated to differ by 0.65 eV or more, the measured difference was typically a third of that, so a ranking of metals is the calculation's, and may not hold in real contacts. The 25 electron barriers that were calculated at 0.6 eV or less, with 1.5 eV or more for holes, were 0.5 eV too low on average. About a fifth of the library was added after this comparison: most of its magnets, ordered alloys and semimetals, every crystal of over 24 atoms, and those with Pr, Nd or a noble gas. Eleven electron barriers with those metals, seven of them Cr's, were then 0.77 eV off, or 0.43 without Cr on BN, which was 2.2 eV too low. Three more were stopped unfinished.", "properties": {"electron barrier": {"bar": "missed, with an error in a change of substrate of 0.63 eV, against a bar of 0.40 and 1.31 for predicting no change", "least_change_taken_as_resolved": "0.65 eV"}, "hole barrier": {"bar": "missed, with an error in a change of substrate of 0.80 eV, against a bar of 0.40 and 1.71 for predicting no change", "least_change_taken_as_resolved": "0.8 eV"}}, "failed": {"a barrier's change between two metals on one substrate": "an error of 0.44 eV, against a bar of 0.40 and 0.38 for predicting no change", "work of separation": "an error in a change of 1.04 J/m², against a bar of 0.45 and 0.54 for predicting no change"}}, "known_limit": "Against measurements of liquid metals on crystals with a gap, this method's works of separation did worse than predicting no change. They are those of ideal, clean faces, and can be many times the measured ones, above all on diamond, SiC and nitrides. Our DFT code often warns that a k-mesh, which is shifted off Γ, lacks the crystal's symmetry. For 107 bulk crystals with that warning, the HSE06 gaps were within 0.1 eV of VASP's. Its effect on the slabs is untested.", "warnings": ["Nothing tests how far the two crystals would react in time, or whether this interface could be grown. Other faces, endings or oxygen contents can give very different values."], "caution": "Some of these results are doubtful; see the notes after them.", "substrate": {"formula": "CuInTe2", "space_group": "I-42d", "lattice_lengths_A": [6.209, 6.209, 12.407], "face": "(001)", "cells_in_the_ending": 1, "outer_planes_before_relaxing": "Te, CuIn at 1.6 Å (the cut goes through a plane of Te₂, and leaves it partly filled, with Te)", "on_the_relaxed_bare_face": "each element's outermost atom lies at a depth of 0.0 Å for Te, 2.0 Å for Cu and 2.1 Å for In", "hse06_gap_eV": 0.83, "r2scan_rvv10_gap_without_spin_orbit_coupling_eV": 0.46, "spin_orbit_coupling_included": true, "bare_ionisation_energy_eV": 5.65, "bare_electron_affinity_eV": 4.82}, "film": {"formula": "TaMoN", "space_group": "P4/nmm", "lattice_lengths_A": [3.072, 3.072, 7.81], "face": "(001)", "cells_in_the_ending": 1, "outer_planes_before_relaxing": "N, Ta at 0.3 Å, Mo at 2.2 Å", "on_the_relaxed_bare_face": "each element's outermost atom lies at a depth of 0.0 Å for N, 0.4 Å for Ta and 2.2 Å for Mo", "note": "The lattice lengths are the unstrained crystal's, and the bare levels the strained film's.", "bare_work_function_eV": 2.78}, "fit": "4 cells of TaMoN(001) on 1 of CuInTe₂(001), with [010] along [100], in 38.5 Å² and 80 atoms; the film is strained by +1.1% and +1.1% in the plane and −0.5% along its normal", "values": {"electron_barrier_eV": 0.8, "hole_barrier_eV": 0.03, "work_of_separation_J_per_m2": 1.01, "shortest_distance_across_A": 2.8, "interface_dipole_eV": -2.83}, "standard_errors": {"electron_barrier_eV": 0.2, "hole_barrier_eV": 0.2, "interface_dipole_eV": 0.2}, "definitions": {"electron_barrier_eV": "The substrate's conduction edge less the Fermi level.", "hole_barrier_eV": "The Fermi level less the substrate's valence edge.", "work_of_separation_J_per_m2": "The energy to part the interface into two relaxed slabs, with the film still strained.", "shortest_distance_across_A": "The shortest distance between an atom of the substrate and one of the film.", "interface_dipole_eV": "How far joining raises the film's levels against the substrate's, from where a common vacuum level puts them.", "standard_errors": "Rough allowances for tied endings, a field in a slab, charge in r²SCAN's bands or a semimetal's gap on the k-mesh. They aren't statistical, and leave out the method's own error."}, "search": ["the learned potential PET-MAD, with D3's dispersion, relaxed 32 placings, and has a work of separation of 0.81 J/m² for this one", "CuInTe₂ ends, before relaxing and in one cell of its face, in Te, CuIn at 1.6 Å (the cut goes through a plane of Te₂, and leaves it partly filled, with Te)", "TaMoN ends, before relaxing and in one cell of its face, in N, Ta at 0.3 Å, Mo at 2.2 Å"], "other_endings": [], "bonding": "shortest distance across 2.80 Å (Ta–Te, the film's atom first); contacts within 1.17 times their covalent radii and 0.7 Å of both atoms' shortest: Ta–Te 2.6 per nm² at 2.80 Å, Ta–In 2.6 per nm² at 3.14 Å", "structure": {"cell_A": [[6.209, 0.0, 0.0], [0.0, 6.209, 0.0], [0.0, 0.0, 53.76]], "symbols": "Te Cu In Te Te Cu In Te Te Cu In Te Te Cu In Te Te Cu In Te Te Cu In Te Te Cu In Te Te Cu In Te N Ta Mo Mo Ta N N Ta Mo Mo Ta N N Ta Mo Mo Ta N N Ta Mo Mo Ta N N Ta Mo Mo Ta N N Ta Mo Mo Ta N N Ta Mo Mo Ta N N Ta Mo Mo Ta N", "substrate_atoms": 32, "positions_from_the_learned_potential_A": [[1.67, 4.45, 6.55], [0.49, 3.67, 8.57], [2.63, 5.71, 8.66], [4.74, 4.44, 10.03], [1.56, 1.75, 9.98], [3.12, 3.09, 11.55], [0.0, 0.04, 11.6], [4.44, 1.55, 13.13], [1.76, 4.66, 13.13], [3.1, 6.21, 14.68], [6.21, 3.1, 14.68], [1.55, 1.34, 16.23], [4.66, 4.87, 16.23], [6.21, 6.21, 17.78], [3.1, 3.1, 17.78], [1.34, 4.66, 19.33], [4.87, 1.55, 19.33], [6.21, 3.1, 20.88], [3.1, 6.21, 20.88], [4.66, 4.44, 22.43], [1.55, 1.76, 22.43], [3.1, 3.1, 23.98], [6.21, 6.21, 23.98], [4.44, 1.55, 25.53], [1.76, 4.66, 25.53], [3.17, 6.17, 27.09], [0.02, 3.06, 27.13], [1.81, 1.52, 28.63], [4.5, 4.65, 28.64], [6.05, 0.22, 29.36], [2.71, 3.43, 30.83], [4.89, 1.51, 31.15], [5.3, 0.95, 47.21], [3.75, 5.61, 46.85], [5.3, 0.96, 45.04], [3.74, 5.61, 43.56], [5.3, 0.96, 41.73], [3.75, 5.62, 41.4], [5.3, 0.96, 39.49], [3.75, 5.62, 39.15], [5.3, 0.95, 37.33], [3.75, 5.61, 35.85], [5.29, 0.97, 33.83], [3.75, 5.59, 33.7], [2.2, 0.95, 47.21], [0.64, 5.61, 46.85], [2.19, 0.96, 45.04], [0.64, 5.61, 43.56], [2.2, 0.96, 41.73], [0.65, 5.62, 41.4], [2.2, 0.96, 39.49], [0.65, 5.62, 39.15], [2.19, 0.95, 37.32], [0.64, 5.62, 35.83], [2.19, 0.94, 34.03], [0.65, 5.61, 33.64], [5.3, 4.06, 47.21], [3.75, 2.51, 46.85], [5.3, 4.06, 45.04], [3.74, 2.51, 43.56], [5.3, 4.06, 41.73], [3.75, 2.51, 41.4], [5.3, 4.06, 39.49], [3.75, 2.51, 39.15], [5.3, 4.06, 37.32], [3.75, 2.51, 35.88], [5.32, 4.06, 34.02], [3.72, 2.53, 33.78], [2.2, 4.06, 47.21], [0.64, 2.51, 46.85], [2.19, 4.06, 45.04], [0.64, 2.51, 43.56], [2.2, 4.06, 41.73], [0.65, 2.51, 41.4], [2.2, 4.06, 39.49], [0.65, 2.51, 39.15], [2.19, 4.07, 37.33], [0.64, 2.51, 35.86], [2.19, 4.08, 33.91], [0.67, 2.51, 33.72]], "relaxed_positions_A": [[1.67, 4.45, 6.55], [0.49, 3.67, 8.57], [2.63, 5.71, 8.66], [4.74, 4.44, 10.03], [1.56, 1.75, 9.98], [3.12, 3.09, 11.55], [0.0, 0.04, 11.6], [4.44, 1.55, 13.13], [1.76, 4.66, 13.13], [3.1, 6.21, 14.68], [6.21, 3.1, 14.68], [1.55, 1.34, 16.23], [4.66, 4.87, 16.23], [6.21, 6.21, 17.78], [3.1, 3.1, 17.78], [1.34, 4.66, 19.33], [4.87, 1.55, 19.33], [6.21, 3.1, 20.88], [3.1, 6.21, 20.88], [4.66, 4.44, 22.43], [1.55, 1.76, 22.43], [3.1, 3.1, 23.98], [6.21, 6.21, 23.98], [4.44, 1.55, 25.53], [1.76, 4.66, 25.53], [3.16, 6.18, 27.08], [0.0, 3.08, 27.14], [1.8, 1.54, 28.63], [4.49, 4.71, 28.68], [6.03, 0.27, 29.4], [2.69, 3.44, 30.83], [4.97, 1.65, 31.18], [5.31, 0.9, 47.19], [3.76, 5.56, 46.83], [5.31, 0.91, 45.02], [3.76, 5.56, 43.54], [5.32, 0.91, 41.71], [3.76, 5.57, 41.38], [5.32, 0.91, 39.47], [3.76, 5.57, 39.13], [5.32, 0.9, 37.29], [3.76, 5.56, 35.83], [5.3, 0.91, 33.86], [3.76, 5.55, 33.67], [2.21, 0.9, 47.19], [0.66, 5.56, 46.83], [2.21, 0.91, 45.02], [0.65, 5.56, 43.54], [2.21, 0.91, 41.71], [0.66, 5.57, 41.38], [2.21, 0.91, 39.47], [0.66, 5.57, 39.13], [2.21, 0.9, 37.29], [0.66, 5.56, 35.81], [2.22, 0.9, 33.98], [0.66, 5.56, 33.63], [5.31, 4.01, 47.19], [3.76, 2.46, 46.83], [5.31, 4.01, 45.02], [3.76, 2.46, 43.54], [5.32, 4.02, 41.71], [3.76, 2.46, 41.38], [5.32, 4.02, 39.47], [3.76, 2.46, 39.13], [5.32, 4.02, 37.29], [3.76, 2.46, 35.87], [5.32, 3.99, 33.95], [3.74, 2.47, 33.79], [2.21, 4.01, 47.19], [0.66, 2.46, 46.83], [2.21, 4.01, 45.02], [0.65, 2.46, 43.54], [2.21, 4.02, 41.71], [0.66, 2.46, 41.38], [2.21, 4.02, 39.47], [0.66, 2.46, 39.13], [2.21, 4.02, 37.29], [0.66, 2.46, 35.85], [2.21, 4.02, 33.88], [0.68, 2.46, 33.73]], "largest_force_eV_per_A": 0.067}, "notes_on_the_results": {"warnings": ["CuInTe₂'s bare levels, and so the dipole, are those of its partly filled plane, and may be far from a real surface's. So may the line-up, where the crystals hardly bond.", "The Fermi level has reached r²SCAN's own valence band, whose carriers hold it back, so the barriers are less sure. The edges are read just behind the relaxed atoms."]}, "run_times": ["structure search with the learned potential PET-MAD and D3 (80 atoms): 87 s on 16 vCPUs (Intel Xeon).", "r²SCAN+rVV10 potentials and edges of a bulk crystal in our DFT code (8 atoms): 7 s on 16 vCPUs (AMD EPYC).", "HSE06 band edges of a bulk crystal in our DFT code (8 atoms): 14 s on 16 vCPUs (AMD EPYC).", "r²SCAN+rVV10 relaxation of a slab in our DFT code, 3 runs (32 to 80 atoms): 41 to 444 s each on 16 vCPUs (AMD EPYC, Intel Xeon).", "r²SCAN+rVV10 single point of a slab in our DFT code, 3 runs (32 to 80 atoms): 30 to 248 s each on 16 vCPUs (AMD EPYC, Intel Xeon)."]}